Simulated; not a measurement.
{"series": "Pairs of Sr on a site of Hf with a defect on a site of O in polar Hf0.5Zr0.5O2 with its cations ordered, at the charge -2", "what_changes": "the partner", "about": "These values are gathered from the members' own records, and the series may have further members that aren't given here. A pair of members is compared in the methods that have both. The methods disagree on it if two put it in opposite orders, each by more than any stated margin, and it's otherwise too close to tell if one is within that margin. Signs are counted likewise. A percentage is null where the mean size is within the margin. Agreement between methods doesn't show that they're right.", "quantities": [{"quantity": "the relaxation volume with the Fermi level tied to the valence band's edge, in Å³", "methods_and_checks": ["Plane-wave PAW DFT, from supercells' stresses, with each method on its own lattice. Against measurements, and as a share of their mean size, HSE06 missed the volumes of 12 dopants in Si, Ge, GaAs and diamond by 20% on average, the pressure shifts of 16 levels in Si, Ge, GaAs and InP by 19%, and the traceless dipoles of 6 defects in Si and diamond by 26%, with every clear sign right. Most of those levels' shifts are largely the band's own. No other host was checked, and so no oxide or nitride."], "members": [{"member": "C on a site of O", "HSE06": 18.1, "DD-r²SCAN": 18.3, "r²SCAN": 18.4}, {"member": "a vacancy of O", "HSE06": 11.1, "DD-r²SCAN": 11.3, "r²SCAN": 11.3}], "agreement": {"margin": 0.7, "all methods": {"on_each_member's_sign": {"agree": 2, "disagree": 0}, "on_each_pair's_order": {"agree": 1, "disagree": 0}}, "DD-r²SCAN against HSE06": {"on_each_member's_sign": {"agree": 2, "disagree": 0}, "on_each_pair's_order": {"agree": 1, "disagree": 0}, "mean_difference": 0.2, "mean_absolute_difference_as_percent_of_the_mean_size": 1.4, "mean_absolute_difference_in_changes_between_members_as_percent_of_their_mean_size": 0.0}, "r²SCAN against HSE06": {"on_each_member's_sign": {"agree": 2, "disagree": 0}, "on_each_pair's_order": {"agree": 1, "disagree": 0}, "mean_difference": 0.25, "mean_absolute_difference_as_percent_of_the_mean_size": 1.7, "mean_absolute_difference_in_changes_between_members_as_percent_of_their_mean_size": 1.4}}}]}